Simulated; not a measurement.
{"formula": "OsP3O9", "space_group": "P-1", "property": "orbital make-up of the electronic states", "method": {"name": "r²SCAN, with Löwdin's projections of the states", "program": "our DFT code", "known_error": "In our tests on 61 crystals, our DFT code and VASP agreed within 0.05 eV on a centre and 1 point on a share nine times in ten, but another choice of orbitals often changes a share by 10 to 60% of itself, and typically moves a centre by 0.1 eV, or by 0.3 for an early metal's d and 0.7 for a metal's p."}, "notes": ["Our DFT code projects the states on free atoms' orbitals, made orthogonal by Löwdin's method, and our own script averages over energy, so counts and shares are approximate.", "A shell's centre is the mean energy of the middle 80% of its filled states, over all its element's atoms, and its marks are the means around their 10% and 90% points. Its count includes its share of the bonds, so a formally empty shell has one too.", "Energies are from the valence-band top, and states are counted down to −12 eV. A shell may have gaps between its marks, so its centre is a mean and needn't be a level. Weight in a distant band can pull a mark far out, and the centre too.", "The shares of the highest filled and the lowest empty state are means over any states that are degenerate with them. Those within 0.3 eV can differ, since a flatter band nearby can outweigh that state.", "The rest of the states lies in shells that aren't named, such as most elements' outer s, or in no orbital, as between the atoms. Most metals' empty p shells aren't projected on, so their neighbours' counts and shares take in part of that weight.", "These states are calculated without spin–orbit coupling, which would split Os 5d.", "The remaining notes are on the crystal's structure and ground state.", "The magnetic orders were compared without spin–orbit coupling, which is strong on Os, and can change which is lowest.", "r²SCAN can choose the wrong magnetic order, or give one to a crystal that really has none."], "caution": "Some of these results are doubtful; see the notes after them.", "values": {"filled_shells": {"Os 5d": {"electrons_per_atom": 6.1, "centre_eV": -2.25, "lower_mark_eV": -8.3, "upper_mark_eV": -0.1}, "P 3p": {"electrons_per_atom": 0.9, "centre_eV": -8.35, "lower_mark_eV": -11.1, "upper_mark_eV": -4.9}, "O 2p": {"electrons_per_atom": 4.7, "centre_eV": -6.21, "lower_mark_eV": -9.4, "upper_mark_eV": -4.1}}, "shares_within_0.3_eV_of_the_valence_band_top_percent": {"Os 5d": 82, "O 2p": 14, "P 3p": 1, "the rest": 3}, "shares_within_0.3_eV_of_the_conduction_band_bottom_percent": {"Os 5d": 82, "O 2p": 13, "P 3p": 3, "the rest": 2}, "shares_of_the_highest_filled_state_percent": {"Os 5d": 78, "O 2p": 19, "P 3p": 1, "the rest": 2}, "shares_of_the_lowest_empty_state_percent": {"Os 5d": 82, "O 2p": 13, "P 3p": 3, "the rest": 3}}, "structure": {"cell": {"a": 5.046, "b": 7.035, "c": 10.452, "alpha": 98.95, "beta": 92.19, "gamma": 91.89}, "sites": [["Os", "1a", 0, 0, 0], ["Os", "1g", 0, 0.5, 0.5], ["P", "2i", 0.2412, 0.3073, 0.2306], ["P", "2i", 0.4727, 0.0505, 0.8214], ["P", "2i", 0.4978, 0.3342, 0.6415], ["O", "2i", 0.0869, 0.2676, 0.1031], ["O", "2i", 0.0918, 0.2931, 0.35], ["O", "2i", 0.1828, 0.0781, 0.8436], ["O", "2i", 0.204, 0.3597, 0.627], ["O", "2i", 0.3348, 0.8727, 0.0697], ["O", "2i", 0.3406, 0.6652, 0.4748], ["O", "2i", 0.3827, 0.5134, 0.2381], ["O", "2i", 0.4614, 0.8621, 0.306], ["O", "2i", 0.4882, 0.1716, 0.2286]], "relaxed_in": "r²SCAN", "starting_structure": "a guess, made by putting other elements into another crystal's structure, and relaxing or resizing it with learned potentials"}, "ground_state": {"method": "r²SCAN", "program": "our DFT code", "energy_above_hull_meV_per_atom": 18, "magnetic_order": "ferrimagnetic"}, "notes_on_the_results": {"notes": ["What a shell has below the lowest energy that is counted, as in the 2s bands of N, O and F, is left out, so its count can be short. That limit may run through a band here, so the marks and centres of P 3p may depend on it.", "The remaining notes are on the crystal's structure and ground state.", "Its opposed Os moments are equal, as in an antiferromagnet, and it counts as ferrimagnetic only because no symmetry relates their sites.", "Without a U, the gap in r²SCAN of a compound with moments on an open d shell can be several times too narrow."]}, "run_times": {"this_property": ["Our DFT code, r²SCAN single point with density of states (26 atoms, 90 k-points, 528-point k-mesh for the density of states, spin-polarised): 4.3 min on 16 vCPUs (Intel Xeon)."]}}